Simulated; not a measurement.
{"property": "how strain changes a point defect's energies", "host": "monoclinic HfO2", "formula": "HfO2", "defect": "Se on a site of O", "symbol": "Se_O", "method": "Plane-wave PAW DFT, in a supercell of 144 sites with one k-point away from Γ, Gaussian smearing of 0.01 eV and no symmetry, at 0 K and without vibrations, dispersion or spin–orbit coupling. Each charge starts from its own lowest site, structure and spin, which a search of many sites, rebonded shapes and random moves had found in r²SCAN and HSE06, without strain. HSE06 relaxed the atoms to 0.005 eV/Å without strain, and to 0.01 at each strain of the series. DD-r²SCAN and r²SCAN each moved the atoms again, without strain. Each method has its own lattice and elastic constants, and its cutoff's middle is 510 eV in HSE06, 570 eV in DD-r²SCAN and 570 eV in r²SCAN. DD-r²SCAN is a dielectric-dependent global hybrid on r²SCAN, whose 22.0% of exact exchange is the inverse of r²SCAN's optical permittivity. Each relaxed cell was searched for lower electronic states, with an open shell's net spin held. A strained one starts from the unstrained structure and magnetic order, so another form may come lower under strain. Dipoles come from the stress less the perfect supercell's, averaged over the defect's own symmetry. Charged formation energies have Kumagai and Oba's correction, with r²SCAN's static permittivity and its slope in the strain. Their dipoles take the band edge's own slope, in place of the program's estimated offset.", "known_error": "Against measurements, and as a share of their mean size, HSE06 missed the volumes of 12 dopants in Si, Ge, GaAs and diamond by 20% on average, the pressure shifts of 16 levels in Si, Ge, GaAs and InP by 19%, and the traceless dipoles of 6 defects in Si and diamond by 26%, with every clear sign right. Most of those levels' shifts are largely the band's own. No other host was checked, and so no oxide or nitride.", "definitions": "Strain and stress are positive in tension. The conventional cell's a lies along x and its b in the plane of x and y, and tensors are listed as xx, yy, zz, yz, xz and xy. The elastic dipole is minus the formation energy's slope in the strain, with the atoms' chemical potentials fixed. The relaxation volume is that energy's slope in the pressure, where 1 Å³ is 6.24 meV/GPa. It's the crystal's change of volume at a fixed number of sites. An atom's listed neighbours are only its nearest, and may leave out bonds that are over about a tenth longer. A charged defect's values depend on where its electrons go, and have the Fermi level tied to the valence band's top unless they name the conduction band. Where a strain splits either edge, dipoles and slopes take its mean, while the series takes the highest valence state and the lowest conduction one. Under biaxial strain the crystal is a film on the named plane with a free face, and under uniaxial stress a bar along the named direction with free sides, both by linear elasticity. The values hold only for the printed form and its copies under the host's symmetry. Any form on an unlike site or along an unlike bond wasn't strained, though it can lie close in energy and have slopes of the other sign.", "notes": ["By the search it can also take the charge +4 and +6, at which it wasn't strained.", "All the methods share a supercell and k-point that needn't have the host's symmetry. Where an unpaired electron has nearly equal orbitals to choose from, that can pick one or turn the dipole."], "host_crystal": {"space_group": "P2_1/c", "a_b_c_Å": {"HSE06": [5.127, 5.174, 5.302], "DD-r²SCAN": [5.102, 5.164, 5.274], "r²SCAN": [5.113, 5.182, 5.295]}, "β_in_HSE06_degrees": 99.6, "volume_per_atom_Å3": {"HSE06": 11.56, "DD-r²SCAN": 11.42, "r²SCAN": 11.53}, "bulk_modulus_GPa": {"HSE06": 209, "DD-r²SCAN": 202, "r²SCAN": 195}, "elastic_constants_in_HSE06_GPa": {"C11": 358, "C12": 180, "C13": 107, "C15": 45, "C22": 421, "C23": 174, "C25": -9, "C33": 305, "C35": 2, "C44": 97, "C46": -11, "C55": 101, "C66": 141}, "band_gap_eV": {"HSE06": 5.72, "DD-r²SCAN": 6.59, "r²SCAN": 4.59}, "gap_under_pressure_meV_per_GPa": {"HSE06": 0.4, "DD-r²SCAN": 7.8, "r²SCAN": 5.4}, "dipole_to_add_per_unit_charge_for_the_conduction_band_in_HSE06_eV": [0.9, 1.7, -2.1, 0.0, -2.7, 0.0]}, "states": [{"charge": 2, "net_spin_μB": 0, "structure_in_HSE06": {"point_group_within_0.1_Å": "1", "in_words": "One Se lies between the sites, with 1 O at 1.89 Å and 3 Hf at 2.54 to 2.63 Å. A site of O, which in the perfect crystal has 3 neighbours at a mean 2.08 Å, is empty, with 3 Hf at 2.24 to 2.38 Å from its middle. The host's other largest moves are Hf by 0.36 Å.", "nearest_atoms_Å": ["Se 0.09 0.28 -0.66", "O 0.33 -1.14 -1.89", "Hf 0.70 0.46 2.62", "Hf 1.27 -2.00 -0.08", "Hf -2.15 0.88 0.37", "Hf 1.64 0.49 -2.76"]}, "Bader_charges_and_volumes_in_HSE06": "Se -0.08 e and 18.8 Å³; the perfect host's Hf +2.77 e and 9.8 Å³; the perfect host's O -1.39 e and 12.5 Å³", "elastic_dipole_eV": {"HSE06": [13.8, 21.0, 10.3, -2.1, 1.6, -1.0], "DD-r²SCAN": [13.5, 22.2, 8.6, -2.5, 2.4, -1.9], "r²SCAN": [13.6, 20.9, 9.0, -2.3, 1.8, -0.8]}, "relaxation_volume_Å3": {"HSE06": 9.8, "DD-r²SCAN": 8.5, "r²SCAN": 9.3}, "relaxation_volume_with_the_Fermi_level_at_the_conduction_band_Å3": {"HSE06": 9.9, "DD-r²SCAN": 11.0, "r²SCAN": 11.0}, "slopes_of_the_formation_energy": {"meV_per_%_of_biaxial_strain": {"(0 0 1)": {"HSE06": -247, "DD-r²SCAN": -268, "r²SCAN": -254}}, "meV_per_%_of_strain_under_uniaxial_stress": {"[1 0 0]": {"HSE06": -36, "DD-r²SCAN": -27, "r²SCAN": -37}}}}, {"charge": 0, "net_spin_μB": 0, "structure_in_HSE06": {"point_group_within_0.1_Å": "1", "in_words": "One Se has 2 Hf at 2.46 Å, 1 Hf at 2.65 Å, 7 O at 2.67 to 2.94 Å, 1 Hf at 2.95 Å and 1 Hf at 3.18 Å, and lies 0.84 Å from a site of O, which in the perfect crystal has 3 neighbours at a mean 2.08 Å. The host's other largest moves are O by 0.48 Å, O by 0.40 Å, Hf by 0.34 Å and Hf by 0.33 Å.", "nearest_atoms_Å": ["Se 0.00 0.00 0.00", "Hf 2.30 0.79 -0.36", "Hf -1.09 -2.19 0.17", "Hf -0.47 0.29 -2.59", "O 1.06 2.44 0.24", "O -2.04 -0.94 -1.60", "O -0.37 -1.58 2.24", "O -1.60 1.86 -1.42", "O -2.03 1.71 1.26", "Hf -1.32 0.19 2.63", "O -2.59 -0.89 1.07", "O 1.33 1.29 -2.26", "Hf -3.09 0.63 -0.39"]}, "Bader_charges_and_volumes_in_HSE06": "Se -1.07 e and 21.9 Å³", "elastic_dipole_eV": {"HSE06": [14.1, 23.8, 1.5, -4.0, 3.4, 8.9], "DD-r²SCAN": [14.3, 23.9, 1.1, -4.0, 3.7, 9.2], "r²SCAN": [14.0, 23.3, 1.6, -3.8, 3.5, 8.8]}, "relaxation_volume_Å3": {"HSE06": 6.7, "DD-r²SCAN": 5.5, "r²SCAN": 6.0}, "slopes_of_the_formation_energy": {"meV_per_%_of_biaxial_strain": {"(0 0 1)": {"HSE06": -353, "DD-r²SCAN": -360, "r²SCAN": -347}}, "meV_per_%_of_strain_under_uniaxial_stress": {"[1 0 0]": {"HSE06": -31, "DD-r²SCAN": -26, "r²SCAN": -28}}}}, {"charge": -1, "net_spin_μB": 1, "structure_in_HSE06": {"point_group_within_0.04_Å": "1", "in_words": "One Se has 2 Hf at 2.45 to 2.47 Å, 1 Hf at 2.64 Å, 6 O at 2.65 to 2.98 Å, 1 Hf at 2.97 Å and 1 Hf at 3.22 Å, and lies 0.83 Å from a site of O, which in the perfect crystal has 3 neighbours at a mean 2.08 Å. The host's other largest moves are O by 0.48 Å, Hf by 0.39 Å, O by 0.35 Å and O by 0.33 Å. The largest moments, in μB, are 0.36 on Hf.", "nearest_atoms_Å": ["Se 0.00 0.00 0.00", "Hf -1.13 -2.17 0.16", "Hf 2.27 0.89 -0.40", "Hf -0.50 0.31 -2.58", "O 0.94 2.46 0.29", "O -2.08 -0.92 -1.60", "O -0.42 -1.57 2.24", "O -1.65 1.88 -1.41", "Hf -1.36 0.20 2.63", "O -2.09 1.72 1.26", "O 1.29 1.34 -2.26", "Hf -3.13 0.65 -0.39", "O 3.81 1.87 -1.50"]}, "Bader_charges_and_volumes_in_HSE06": "Se -1.08 e and 22.0 Å³", "elastic_dipole_eV": {"HSE06": [18.3, 23.3, 3.7, -3.4, 0.4, 6.3], "DD-r²SCAN": [19.4, 23.4, 5.4, -3.4, 0.3, 6.2], "r²SCAN": [18.4, 23.0, 4.4, -3.2, 0.5, 6.6]}, "relaxation_volume_Å3": {"HSE06": 9.2, "DD-r²SCAN": 9.6, "r²SCAN": 9.3}, "relaxation_volume_with_the_Fermi_level_at_the_conduction_band_Å3": {"HSE06": 9.1, "DD-r²SCAN": 8.4, "r²SCAN": 8.4}, "slopes_of_the_formation_energy": {"meV_per_%_of_biaxial_strain": {"(0 0 1)": {"HSE06": -382, "DD-r²SCAN": -376, "r²SCAN": -370}}, "meV_per_%_of_strain_under_uniaxial_stress": {"[1 0 0]": {"HSE06": -87, "DD-r²SCAN": -94, "r²SCAN": -87}}}}], "levels": [{"transition": "(+2/0)", "above_the_valence_band_eV": {"HSE06": 2.28, "DD-r²SCAN": 2.62, "r²SCAN": 1.48}, "growth_of_its_distance_from_the_valence_band_meV_per_GPa": {"HSE06": -10, "DD-r²SCAN": -9, "r²SCAN": -10}, "growth_of_its_distance_from_the_conduction_band_meV_per_GPa": {"HSE06": 10, "DD-r²SCAN": 17, "r²SCAN": 15}}, {"transition": "(0/-1)", "notes": ["In r²SCAN it lies outside the gap."], "above_the_valence_band_eV": {"HSE06": 5.51, "DD-r²SCAN": 6.07, "r²SCAN": 4.66}, "growth_of_its_distance_from_the_valence_band_meV_per_GPa": {"HSE06": 16, "DD-r²SCAN": 26, "r²SCAN": 20}, "growth_of_its_distance_from_the_conduction_band_meV_per_GPa": {"HSE06": -15, "DD-r²SCAN": -18, "r²SCAN": -15}}], "agreement_of_the_methods": "Each of the defect's volumes and slopes has 3 methods. Of the 15 that aren't close to zero, they agree on every sign, and their range is a median 10% of the largest size. They differ on the order of the charges' volumes.", "series_in_HSE06": {"hydrostatic_pressure": {"volume_change_%": [-1.5, 0.0, 1.5], "pressure_GPa": [3.05, 0.0, -3.16], "band_gap_eV": [5.732, 5.718, 5.723], "charge_+2": {"change_in_formation_energy_meV": [175, 0, -208], "the_same_at_the_conduction_band_meV": [203, 0, -199], "mean_distance_from_Se_to_its_1_nearest_O_Å": [1.886, 1.887, 1.893]}, "charge_0": {"change_in_formation_energy_meV": [122, 0, -144], "mean_distance_from_Se_to_its_3_nearest_Hf_Å": [2.516, 2.519, 2.521]}, "charge_-1": {"change_in_formation_energy_meV": [179, 0, -185], "mean_distance_from_Se_to_its_3_nearest_Hf_Å": [2.519, 2.522, 2.523]}, "(+2/0)_above_the_valence_band_eV": [2.249, 2.276, 2.308], "(0/-1)_above_the_valence_band_eV": [5.562, 5.505, 5.464]}, "biaxial_strain_on_(0 0 1)": {"strain_%": [-2.0, -1.0, 0.0, 1.0, 2.0], "stress_GPa": [-8.91, -4.41, 0.0, 4.24, 8.28], "volume_change_per_unit_strain": 1.08, "band_gap_eV": [5.882, 5.782, 5.718, 5.67, 5.63], "rise_of_the_valence_top_beyond_its_mean_slope_meV": [-37, -8, 0, -7, -28], "charge_+2": {"change_in_formation_energy_meV": [433, 234, 0, -256, -530], "the_same_at_the_conduction_band_meV": [760, 361, 0, -353, -707], "mean_distance_from_Se_to_its_1_nearest_O_Å": [1.995, 1.915, 1.887, 1.88, 1.876]}, "charge_0": {"change_in_formation_energy_meV": [745, 361, 0, -347, -683], "mean_distance_from_Se_to_its_3_nearest_Hf_Å": [2.506, 2.512, 2.519, 2.527, 2.535]}, "charge_-1": {"change_in_formation_energy_meV": [824, 394, 0, -372, -728], "mean_distance_from_Se_to_its_3_nearest_Hf_Å": [2.506, 2.514, 2.522, 2.53, 2.538]}, "(+2/0)_above_the_valence_band_eV": [2.432, 2.34, 2.276, 2.231, 2.2], "(0/-1)_above_the_valence_band_eV": [5.583, 5.538, 5.505, 5.48, 5.46]}, "uniaxial_stress_along_[1 0 0]": {"strain_%": [-1.0, 0.0, 1.0], "stress_GPa": [-2.48, 0.0, 2.59], "volume_change_per_unit_strain": 0.49, "band_gap_eV": [5.737, 5.718, 5.7], "charge_+2": {"change_in_formation_energy_meV": [32, 0, -42], "the_same_at_the_conduction_band_meV": [69, 0, -78], "mean_distance_from_Se_to_its_1_nearest_O_Å": [1.877, 1.887, 1.904]}, "charge_0": {"change_in_formation_energy_meV": [26, 0, -37], "mean_distance_from_Se_to_its_3_nearest_Hf_Å": [2.519, 2.519, 2.52]}, "charge_-1": {"change_in_formation_energy_meV": [83, 0, -91], "mean_distance_from_Se_to_its_3_nearest_Hf_Å": [2.522, 2.522, 2.522]}, "(+2/0)_above_the_valence_band_eV": [2.273, 2.276, 2.279], "(0/-1)_above_the_valence_band_eV": [5.562, 5.505, 5.451]}}, "run_times": ["HSE06 relaxation and search for lower states of the perfect supercell, in the DFT code (144 atoms): 42 s on one H200.", "HSE06 relaxation and search for lower states, in the DFT code, 3 runs (144 atoms): 3,509 to 4,066 s each on 16 vCPUs (AMD EPYC 9755).", "HSE06 relaxations and searches for lower states under strain of the perfect supercell, in the DFT code, 2 runs (144 atoms): 76 to 92 s each on one H200.", "HSE06 relaxations and searches for lower states under strain of the perfect supercell, in the DFT code (144 atoms): 138 s on one H100.", "HSE06 relaxations and searches for lower states under strain, in the DFT code, 3 runs (144 atoms): 11,475 to 27,458 s each on 16 vCPUs (AMD EPYC, Intel Xeon).", "DD-r²SCAN relaxation and search for lower states of the perfect supercell, in the DFT code (144 atoms): 56 s on one H200.", "DD-r²SCAN relaxation and search for lower states, in the DFT code, 3 runs (144 atoms): 70 to 85 s each on one H100.", "r²SCAN relaxation and search for lower states of the perfect supercell, in the DFT code (144 atoms): 178 s on 16 vCPUs (AMD EPYC).", "r²SCAN relaxation and search for lower states, in the DFT code, 3 runs (144 atoms): 189 to 793 s each on 16 vCPUs (Intel Xeon)."]}